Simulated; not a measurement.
{"formula": "Zr5Mn4Pd", "space_group": "P4/mmm", "property": "orbital make-up of the electronic states", "method": {"name": "r²SCAN, with Löwdin's projections of the states", "program": "our DFT code", "known_error": "In our tests on 61 crystals, our DFT code and VASP agreed within 0.05 eV on a centre and 1 point on a share nine times in ten, but another choice of orbitals often changes a share by 10 to 60% of itself, and typically moves a centre by 0.1 eV, or by 0.3 for an early metal's d and 0.7 for a metal's p."}, "notes": ["Our DFT code projects the states on free atoms' orbitals, made orthogonal by Löwdin's method, and our own script averages over energy, so counts and shares are approximate.", "A shell's centre is the mean energy of the middle 80% of its filled states, over all its element's atoms, and its marks are the means around their 10% and 90% points. Its count includes its share of the bonds, so a formally empty shell has one too.", "Energies are from the Fermi level, and states are counted down to −12 eV, or −17 for Zr 4d. A shell may have gaps between its marks, so its centre is a mean and needn't be a level. Weight in a distant band can pull a mark far out, and the centre too.", "Densities of states are of both spins, and are converged to about 5%, except beside narrow peaks and in dips. Those at the Fermi level are averaged over about 0.1 eV, so beside a steep edge they take in its tail.", "The rest of the states lies in shells that aren't named, such as most elements' outer s, or in no orbital, as between the atoms. Most metals' empty p shells aren't projected on, so their neighbours' counts and shares take in part of that weight.", "The remaining notes are on the crystal's structure and ground state.", "r²SCAN can give a metal moments that are too large, or that the real one lacks, and can choose the wrong order.", "r²SCAN's large moments on Mn made several metals' volumes over 5% too large in our tests."], "caution": "The crystal's structure or ground state is in some doubt; see the notes after the results.", "values": {"filled_shells": {"Zr 4d": {"electrons_per_atom": 3.2, "centre_eV": -1.79, "lower_mark_eV": -3.9, "upper_mark_eV": -0.3}, "Mn 3d": {"electrons_per_atom": 5.6, "centre_eV": -2.74, "lower_mark_eV": -3.7, "upper_mark_eV": -1.0}, "Pd 4d": {"electrons_per_atom": 9.2, "centre_eV": -3.66, "lower_mark_eV": -4.6, "upper_mark_eV": -2.1}}, "states_at_the_fermi_level_per_eV_per_atom": 0.7, "mean_states_per_eV_per_atom_in_ranges_from_the_fermi_level": {"−1.5 to 0 eV": 0.96, "−0.3 to 0 eV": 0.9, "0 to 0.3 eV": 0.75, "0 to 1.5 eV": 1.03}, "shares_at_the_fermi_level_percent": {"Zr 4d": 56, "Mn 3d": 24, "Pd 4d": 2, "the rest": 18}, "states_at_the_fermi_level_per_eV_per_atom_of_its_element": {"Zr 4d": 0.78, "Mn 3d": 0.41, "Pd 4d": 0.16}}, "structure": {"cell": {"a": 3.121, "c": 19.384}, "sites": [["Zr", "1a", 0, 0, 0], ["Zr", "2g", 0, 0, 0.2037], ["Zr", "2g", 0, 0, 0.4021], ["Mn", "2h", 0.5, 0.5, 0.1002], ["Mn", "2h", 0.5, 0.5, 0.3047], ["Pd", "1d", 0.5, 0.5, 0.5]], "relaxed_in": "r²SCAN", "starting_structure": "a guess, made by putting other elements into a known structure and scaling its cell"}, "ground_state": {"method": "r²SCAN", "program": "our DFT code", "energy_above_hull_meV_per_atom": 106, "magnetic_order": "antiferromagnetic", "kind_of_order_is_decided_in_this_method": false}, "notes_on_the_results": {"notes": ["Within 1.5 eV of the Fermi level the density of states, per eV and atom and averaged over about 0.1 eV, is highest (1.29) at +1.10 eV. Within 1.5 eV of the Fermi level it is lowest (0.68) at +0.05 eV.", "The remaining notes are on the crystal's structure and ground state.", "The crystal's relaxation moved far from the starting structure.", "The magnetic order is undecided, since the lowest states are too close to rank with confidence."]}, "run_times": {"this_property": ["Our DFT code, r²SCAN single point with density of states (20 atoms, 363 k-points, 1,323-point k-mesh for the density of states, spin-polarised): 1.7 min on 16 vCPUs (AMD EPYC)."]}}